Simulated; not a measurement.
{"film": "amorphous In–Ga oxide (In:Ga = 3:1)", "defect": "one added Cl", "series": "Added Cl atoms in amorphous In–Ga oxide (In:Ga = 3:1), from site to site", "method": "Plane-wave PAW DFT in our DFT code, at the one k-point (¼, ¼, ¼) and at the film's own fixed lattice. r²SCAN found the structures, with the middle of a smooth cutoff at 330 eV in the searches and then at 540 eV. HSE06, DD-PBE0 and HISS are single points at those structures, at 510 eV. DD-PBE0 has 1/ε∞ = 0.255 of exact exchange, by the film's calculated ε∞, and HISS is a double range-separated hybrid. An even number of electrons was relaxed without spin, and then tested for a lower magnetic state in r²SCAN, but not in the hybrids. \"HSE06, relaxed\" is no single point, but has each structure converged again in HSE06. At each charge DFT relaxed starting structures about the site. Where a first round of those gave a form of the wanted sort, with an even number of electrons, a learned potential proposed more. The lowest form of that sort was taken, which needn't be the lowest in the cell. Where hops were searched, it then settled, step by step, into any lower minimum that it reaches with its charge kept, either over less than 0.2 eV or, if that minimum is no hop away, by a way no higher than its lowest hop. The film wasn't annealed about it. Only the ion Cl⁻ was searched, between the film's atoms or in the place of an O that it pushes out. The first starts lay within about 3.5 Å of the chosen O, and were followed wherever they relaxed to. A hop moves the defect by over 1.5 Å, or changes which anions are bonded to each other. It keeps its charge all the way, and in r²SCAN has a barrier back of at least 0.15 eV. Ways on which the charge leaves for a band weren't aimed at, and don't count. A move of under 2.5 Å counts only if the ion both loses a metal and gains one. Changing places with an O was hardly searched. A hop may only cross the void that it's in, and leaving that can take several times as much, so the lowest doesn't show how mobile it is. A hop's barrier is r²SCAN's highest saddle over the start, with no zero-point energy or correction for images. Where it has several, those within 0.1 eV of that one were tested too, and some lower ones, as where its prefactor is large. Its rate adds the waiting time over any of them that lengthens the wait by a quarter or more in some method. An untested one may still be the slowest. A rate is along that one way, and counts no time in any minimum but the start. A hop's end may fall further. A single hop may be undone, so these aren't the activation energies of diffusion. Climbing-image nudged elastic bands (NEBs) ran towards the likeliest neighbouring minima. A saddle was sought at each hump, and any that converged was relaxed down both sides, until saddles, or NEBs with no hump, joined the two ends, or a few rounds had run. The lowest hops found are given, with each sort of end in turn. Rates are from harmonic transition-state theory with quantum modes and no thermal expansion, times Skodje and Truhlar's tunnelling factor for a parabolic barrier. A prefactor is one saddle's rate divided by exp(−barrier/kT), so it includes the zero-point energy, which the barrier leaves out. Every method's rate has r²SCAN's prefactor, in which any other mode within 15 cm⁻¹ of zero counts as 15. The modes are the whole cell's, at the lower cutoff. Structures and charges are r²SCAN's. A way that was still unjoined after a few rounds of NEBs was dropped, unless those put it under every joined hop, in which case more were run. In, Ga and Zn count as bonded to O, F or N within 2.65, 2.35 and 2.5 Å, and to Cl within 0.35 more. Two anions are bonded within 2.1 Å, or 2.3 with Cl. A metal's count of O leaves out an added O₂. Its bond to O is broken or made if it passes that length by 0.15 Å on both sides.", "film's_making": "The film is modelled by 8 cubic, periodic and stoichiometric cells of 180 atoms, with no surface and no hydrogen of their own. A learned potential cooled each from a melt, at 10 K/ps from 1,900 to 700 K, at no pressure. r²SCAN relaxed the cells to zero pressure, though a cube keeps a shear stress of about 1 GPa, and aged them: it put a vacancy (neutral, and +2) or a proton at each O, or a hydride beside each metal atom, relaxed, undid that and relaxed again, and kept any form that was over 0.04 eV lower with no O–O or metal–metal bond. A wider search can still find lower ones. A sputtered or ALD film isn't made so, and its structure may differ.", "known_errors": "At 14 sites of seven such defects in two compositions, r²SCAN's search was repeated with about twice the starts and paths. Two, of F and Cl in an O's place, found lower starts and hadn't ended. Of the others' 14 lowest barriers, eight stayed within 0.05 eV, and six fell, by 3 to 23%, so a lower hop is often missed. Converged again in cells four times as large, in r²SCAN at the lower cutoff, 13 barriers moved by 0.06 eV (root mean square; 4% of their mean), and one of them by about 20%. Another, which moves 26 atoms, didn't converge there. At the same structures, 94 r²SCAN barriers, none of them O₂'s, differed in VASP by 0.05 eV (root mean square; 4% of their mean), and the oxide ion's by 9%. Against the RPA at the same structures, 131 barriers of F, Cl, N₂ and the oxide ion differed by 8% in r²SCAN, 4% in HSE06, 5% in DD-PBE0 and 14% in HISS (root mean squares, over their mean of 1.3 eV). These defects' prefactors weren't tested, and nor was the harmonic approximation.", "lab_check": "We know of no measured barrier or rate that is surely this defect's, so these values are unchecked.", "cell": {"atoms": "In54 Ga18 O108", "side_Å": 13.36, "film's_density_g/cm³": 6.51}, "site": "cell 2, site 76, an O that was chosen at random, apart from its cell's others", "charges": [{"charge": "−1", "start": {"it_is": "a chloride ion", "its_anions": [{"atom": "Cl", "its_metals_(and_how_many_O_each_has)": "In at 2.56 Å (5 O), In at 2.60 Å (5 O)", "Bader_charge_e": -0.68}]}, "search": "42 relaxations at neighbouring places, 46 NEBs and 36 saddles, some of which may be the same", "hops": [{"hop": "Cl moves to another place", "its_move_Å": 3.08, "its_metals": {"kept": "none", "lost": "In2", "gained": "InGa2"}, "saddles_on_the_way": 2, "film's_change": {"furthest_move": "Cl by 3.08 Å", "move_over_0.5_Å": "1 Cl, 7 O and 2 In", "bonds_broken": "6 In–O", "bonds_made": "5 In–O and 3 Ga–O"}, "saddle": {"its_unstable_mode_moves_most": "Cl", "its_anions": [{"atom": "Cl", "its_metals_(and_how_many_O_each_has)": "Ga at 2.28 Å (4 O), Ga at 2.58 Å (4 O)", "Bader_charge_e": -0.67}], "atoms_within_3.5_Å_of_the_moving_Cl_xyz": "Cl 0.00 0.00 0.00; Ga 2.26 0.29 -0.06; Ga -1.23 -1.17 1.94; O 1.85 1.54 1.27; O -2.05 -1.77 0.44; O -0.86 -0.60 -2.57; O -1.56 0.53 2.55; In -2.60 -0.76 -1.42; O 2.24 0.79 -1.93; O -2.78 1.16 -0.58; O 2.59 -1.65 0.24; In 0.15 1.86 2.67; O 0.28 -1.71 2.92; Ga 1.12 2.17 -2.50", "imaginary_wavenumber_cm⁻¹": 79}, "end": {"it_is": "a chloride ion", "its_anions": [{"atom": "Cl", "its_metals_(and_how_many_O_each_has)": "Ga at 2.37 Å (4 O), Ga at 2.51 Å (4 O), In at 2.84 Å (5 O)", "Bader_charge_e": -0.68}]}, "end_over_the_start_eV": {"r²SCAN": 0.93, "HSE06": 0.92, "DD-PBE0": 0.94, "HISS": 1.15, "HSE06, relaxed": 0.93}, "barrier_eV": {"r²SCAN": 1.25, "HSE06": 1.33, "DD-PBE0": 1.35, "HISS": 1.64, "HSE06, relaxed": 1.34}, "barrier's_range_across_methods": {"eV": 0.39, "percent_of_their_mean": 28}, "zero-point_change_eV": -0.06, "rates": {"100 °C": {"prefactor_THz": 33.0, "log10_of_the_rate_per_second": {"r²SCAN": -3.4, "HSE06": -4.5, "DD-PBE0": -4.8, "HISS": -8.6, "HSE06, relaxed": -4.6}, "range_in_decades": 5.2}, "250 °C": {"prefactor_THz": 23.0, "log10_of_the_rate_per_second": {"r²SCAN": 1.3, "HSE06": 0.5, "DD-PBE0": 0.3, "HISS": -2.4, "HSE06, relaxed": 0.5}, "range_in_decades": 3.7}, "400 °C": {"prefactor_THz": 20.0, "log10_of_the_rate_per_second": {"r²SCAN": 3.9, "HSE06": 3.3, "DD-PBE0": 3.2, "HISS": 1.0, "HSE06, relaxed": 3.3}, "range_in_decades": 2.9}}}, {"hop": "Cl moves to another place", "its_move_Å": 2.59, "its_metals": {"kept": "none", "lost": "In2", "gained": "InGa2"}, "saddles_on_the_way": 6, "film's_change": {"furthest_move": "Cl by 2.59 Å", "move_over_0.5_Å": "1 Cl, 19 O, 4 Ga and 3 In", "bonds_broken": "11 In–O and 2 Ga–O", "bonds_made": "11 In–O and 6 Ga–O"}, "saddle": {"its_unstable_mode_moves_most": "O", "its_anions": [{"atom": "Cl", "its_metals_(and_how_many_O_each_has)": "In at 2.52 Å (5 O), In at 2.62 Å (5 O), In at 2.69 Å (5 O)", "Bader_charge_e": -0.67}], "moving_O's_metals": "Ga at 1.78 Å (4 O), Ga at 1.83 Å (4 O)", "atoms_within_3.5_Å_of_the_moving_O_xyz": "O 0.00 0.00 0.00; Ga 1.12 -1.36 -0.28; Ga 0.47 1.65 0.63; Ga -0.03 0.45 -2.41; O 1.30 -0.84 -2.06; Cl -2.34 1.20 0.32; O 0.15 2.62 -0.92; O 2.85 -1.11 0.27; O -0.40 2.16 2.22; O 2.25 2.01 0.95; O 1.11 -3.13 0.32; O -1.83 1.63 -2.49", "imaginary_wavenumber_cm⁻¹": 136}, "end": {"it_is": "a chloride ion", "its_anions": [{"atom": "Cl", "its_metals_(and_how_many_O_each_has)": "Ga at 2.30 Å (4 O), Ga at 2.54 Å (4 O), In at 2.58 Å (5 O)", "Bader_charge_e": -0.64}]}, "end_over_the_start_eV": {"r²SCAN": 0.7, "HSE06": 0.62, "DD-PBE0": 0.63, "HISS": 0.68, "HSE06, relaxed": 0.63}, "barrier_eV": {"r²SCAN": 1.54, "HSE06": 1.61, "DD-PBE0": 1.62, "HISS": 1.92, "HSE06, relaxed": 1.59}, "barrier's_range_across_methods": {"eV": 0.38, "percent_of_their_mean": 23}, "zero-point_change_eV": -0.04, "other_saddles_that_slow_it": [{"over_r²SCAN's_highest_eV": {"r²SCAN": -0.02, "HSE06": -0.04, "DD-PBE0": -0.04, "HISS": -0.09}, "imaginary_wavenumber_cm⁻¹": 28, "zero-point_change_eV": -0.03, "prefactor_THz": {"100 °C": 12.0, "250 °C": 9.6, "400 °C": 8.8}}, {"over_r²SCAN's_highest_eV": {"r²SCAN": -0.03, "HSE06": -0.15, "DD-PBE0": -0.16, "HISS": -0.36}, "imaginary_wavenumber_cm⁻¹": 56, "zero-point_change_eV": 0.01, "prefactor_THz": {"100 °C": 0.33, "250 °C": 0.32, "400 °C": 0.31}}, {"over_r²SCAN's_highest_eV": {"r²SCAN": -0.06, "HSE06": -0.09, "DD-PBE0": -0.1, "HISS": -0.17}, "imaginary_wavenumber_cm⁻¹": 63, "zero-point_change_eV": -0.02, "prefactor_THz": {"100 °C": 4.4, "250 °C": 3.8, "400 °C": 3.5}}], "rates": {"100 °C": {"prefactor_THz": 16.0, "log10_of_the_rate_per_second": {"r²SCAN": -8.9, "HSE06": -8.9, "DD-PBE0": -9.0, "HISS": -12.8, "HSE06, relaxed": -8.6}, "range_in_decades": 4.2}, "250 °C": {"prefactor_THz": 12.0, "log10_of_the_rate_per_second": {"r²SCAN": -3.1, "HSE06": -2.9, "DD-PBE0": -3.0, "HISS": -5.5, "HSE06, relaxed": -2.8}, "range_in_decades": 2.8}, "400 °C": {"prefactor_THz": 11.0, "log10_of_the_rate_per_second": {"r²SCAN": 0.2, "HSE06": 0.3, "DD-PBE0": 0.2, "HISS": -1.5, "HSE06, relaxed": 0.4}, "range_in_decades": 2.0}}, "notes": ["Its rates count the other saddles given too, while the barrier and the prefactor beside them are those of r²SCAN's highest alone. A height over it is from single points at both saddles, as the search left them, with spin tested only at a narrow gap. Relaxed HSE06 takes HSE06's.", "Much of the cell rearranges on the way, so its barrier and prefactor may depend strongly on the cell's size."]}], "barriers_of_the_other_hops_that_were_found,_in_r²SCAN_at_the_lower_cutoff_eV": [1.62, 2.36, 2.36, 3.19], "notes": ["While its hops were searched, it settled 0.10 eV under the first search's lowest form, in r²SCAN, and they start from there."]}], "note_on_the_runs": "A run of rough relaxations has up to four, with the time of all and the steps of the longest.", "run_times": ["rough r²SCAN relaxations of a search, in our DFT code, 12 runs (181 atoms): 139 to 2,513 s each on 4 vCPUs (AMD EPYC, Intel Xeon).", "rough r²SCAN bands, with their saddles and descents, in our DFT code, 46 runs (181 atoms): 192 to 8,537 s each on 4 vCPUs (AMD EPYC, Intel Xeon).", "r²SCAN saddle search and single point, in our DFT code, 2 runs (181 atoms): 586 to 596 s each on 8 vCPUs (Intel Xeon).", "single points in HSE06, DD-PBE0, HISS, with the search for lower states, in our DFT code, 4 runs (181 atoms): 41 to 58 s each on one H100.", "HSE06 saddle search and single point, in our DFT code, 2 runs (181 atoms): 31 to 42 s each on one H100.", "r²SCAN relaxation and single point, in our DFT code, 2 runs (181 atoms): 239 to 471 s each on 8 vCPUs (AMD EPYC, Intel Xeon).", "HSE06 relaxation and single point, in our DFT code, 2 runs (181 atoms): 24 to 28 s each on one H100.", "the whole cell's rough r²SCAN force constants, by finite differences, in our DFT code, 6 runs (181 atoms): 223 to 247 s each on one H100.", "single points in r²SCAN, HSE06, DD-PBE0, HISS, with the search for lower states, in our DFT code, 4 runs (181 atoms): 47 to 52 s each on one H100."]}